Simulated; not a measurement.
{"material": "Pm-3m LaPb₃(100) on R-3c Fe₂O₃(10-11)", "family": "metals on semiconductors and insulators", "design": {"substrate": "Fe2O3", "film": "LaPb3", "fit": 1}, "method": "One abrupt interface between two stoichiometric slabs in vacuum, at 0 K, with the film strained to the substrate. Indices are on the axes of each space group's standard setting. Each crystal was relaxed beforehand in r²SCAN+rVV10 in VASP. The learned potential PET-MAD ranked its faces and endings, and with D3 chose the arrangement, and but for magnetic metals and some other magnets set the film's thinning and inner displacements and each slab's far face, which DFT holds as they are. r²SCAN+rVV10 in our DFT code (PAW, 480 eV, dipole correction) relaxed up to 6 Å on each side of the interface, and the same atoms of each slab alone, for up to three pairs of endings. The values are those of the pair with the highest work of separation less the cost of its two cuts, which is the potential's less what the bare slabs gain in DFT. Band edges are those of the unstrained bulk crystals in HSE06, plus any spin–orbit shift from r²SCAN in VASP, lined up by the atoms' potentials in each slab's middle, and followed to the interface along any field there.", "check_against_measurements": {"summary": "The barriers were compared with published measurements on 249 pairs, whatever face was measured and with a pair's two barriers related by its measured gap, and were 0.45 eV off for electrons and 0.53 for holes (root mean square), with the largest misses on wide gaps. Their differences between two substrates under one metal beat predicting none, though for electrons only narrowly without the gaps of over 5 eV, but those between two metals on one substrate didn't: they were 0.44 eV off against 0.38, though 70% of those measured at 0.2 eV or more had the right sign. The works were compared with those of 62 pairs, mostly from liquid drops on ceramics or glass and then raised by 28% (the median by which the solid metals' calculated surface energies exceed their liquids' measured surface tensions), and were 0.76 J/m² too high on average, most of all on nitrides, SiC and diamond, and their differences were worse than predicting none (1.04 against 0.54 J/m²). The dipole is unchecked. Where two metals' barriers were calculated to differ by 0.65 eV or more, the measured difference was typically a third of that, so a ranking of metals is the calculation's, and may not hold in real contacts. The 25 electron barriers that were calculated at 0.6 eV or less, with 1.5 eV or more for holes, were 0.5 eV too low on average. About a fifth of the library was added after this comparison: most of its magnets, ordered alloys and semimetals, every crystal of over 24 atoms, and those with Pr, Nd or a noble gas. Eleven electron barriers with those metals, seven of them Cr's, were then 0.77 eV off, or 0.43 without Cr on BN, which was 2.2 eV too low. Three more were stopped unfinished.", "properties": {"electron barrier": {"bar": "missed, with an error in a change of substrate of 0.63 eV, against a bar of 0.40 and 1.31 for predicting no change", "least_change_taken_as_resolved": "0.65 eV"}, "hole barrier": {"bar": "missed, with an error in a change of substrate of 0.80 eV, against a bar of 0.40 and 1.71 for predicting no change", "least_change_taken_as_resolved": "0.8 eV"}}, "failed": {"a barrier's change between two metals on one substrate": "an error of 0.44 eV, against a bar of 0.40 and 0.38 for predicting no change", "work of separation": "an error in a change of 1.04 J/m², against a bar of 0.45 and 0.54 for predicting no change"}}, "known_limit": "Against measurements of liquid metals on crystals with a gap, this method's works of separation did worse than predicting no change. They are those of ideal, clean faces, and can be many times the measured ones, above all on diamond, SiC and nitrides. Our DFT code often warns that a k-mesh, which is shifted off Γ, lacks the crystal's symmetry. For 107 bulk crystals with that warning, the HSE06 gaps were within 0.1 eV of VASP's. Its effect on the slabs is untested.", "warnings": ["HSE06 can miss a magnet's gap by over 1 eV. It makes those of iron(III)'s and chromium(III)'s oxides too wide, and those of manganese(II)'s compounds too narrow.", "Nothing tests how far the two crystals would react in time, or whether this interface could be grown. Other faces, endings or oxygen contents can give very different values."], "caution": "Some of these results are doubtful; see the notes after them.", "substrate": {"formula": "Fe2O3", "space_group": "R-3c", "lattice_lengths_A": [4.993, 4.993, 13.698], "face": "(10-11)", "cells_in_the_ending": 1, "outer_planes_before_relaxing": "O, Fe at 0.4 Å, O at 0.8 Å, Fe at 1.2 Å", "on_the_relaxed_bare_face": "each element's outermost atom lies at a depth of 0.0 Å for O and 0.7 Å for Fe", "space_group_note": "The group is that without the spins. The cell was relaxed in a magnetic order of lower symmetry.", "hse06_gap_eV": 3.44, "r2scan_rvv10_gap_without_spin_orbit_coupling_eV": 1.54, "spin_orbit_coupling_included": false, "bare_ionisation_energy_eV": 7.53, "bare_electron_affinity_eV": 4.09}, "film": {"formula": "LaPb3", "space_group": "Pm-3m", "lattice_lengths_A": [4.921, 4.921, 4.921], "face": "(100)", "cells_in_the_ending": 1, "outer_planes_before_relaxing": "LaPb, Pb₂ at 2.5 Å", "on_the_relaxed_bare_face": "each element's outermost atom lies at a depth of 0.0 Å for Pb and 0.3 Å for La", "note": "The lattice lengths are the unstrained crystal's, and the bare levels the strained film's.", "bare_work_function_eV": 3.38}, "fit": "2 cells of LaPb₃(100) on 2 of Fe₂O₃(10-11), with [010] along [1-210], in 47.8 Å² and 134 atoms; the film is strained by +1.5% and −2.7% in the plane and +0.9% along its normal", "values": {"electron_barrier_eV": 1.18, "hole_barrier_eV": 2.26, "work_of_separation_J_per_m2": 1.87, "shortest_distance_across_A": 2.13, "interface_dipole_eV": -1.89}, "standard_errors": {}, "definitions": {"electron_barrier_eV": "The substrate's conduction edge less the Fermi level.", "hole_barrier_eV": "The Fermi level less the substrate's valence edge.", "work_of_separation_J_per_m2": "The energy to part the interface into two relaxed slabs, with the film still strained.", "shortest_distance_across_A": "The shortest distance between an atom of the substrate and one of the film.", "interface_dipole_eV": "How far joining raises the film's levels against the substrate's, from where a common vacuum level puts them."}, "search": ["the learned potential PET-MAD, with D3's dispersion, relaxed 32 placings of 2 pairs of endings, and has a work of separation of 1.86 J/m² for this one", "Fe₂O₃ ends, before relaxing and in one cell of its face, in O, Fe at 0.4 Å, O at 0.8 Å, Fe at 1.2 Å", "LaPb₃ ends, before relaxing and in one cell of its face, in LaPb, Pb₂ at 2.5 Å", "the potential has no spin, and was given Ga in place of Fe"], "other_endings": ["in the same DFT with LaPb₃ ending in Pb₂, LaPb at 2.5 Å, which ranks 1.00 J/m² behind: electron barrier 1.16 eV, hole barrier 2.28 eV, dipole −1.07 eV and work of separation 0.87 J/m², with a bare work function of 4.18 eV for LaPb₃ and Pb–O nearest across (its joined cell's furthest atom, of Pb, moved 0.81 Å)"], "bonding": "shortest distance across 2.13 Å (La–O, the film's atom first); contacts within 1.17 times their covalent radii and 0.7 Å of both atoms' shortest: La–O 6.3 per nm² at 2.13–2.34 Å, Pb–Fe 4.2 per nm² at 2.86–3.02 Å", "magnetism": ["bulk Fe₂O₃ is antiferromagnetic, with 3.9 µB on Fe, which came lowest from 10 collinear starts in VASP's r²SCAN before it was relaxed, by 102 meV for each magnetic atom; longer and non-collinear orders weren't tried, and the real crystal's may differ", "in our DFT code's spheres, which differ from VASP's, its magnetic atoms nearest the interface have 3.0 to 3.5 µB on Fe, against 3.4 to 3.5 µB on Fe at the bare face; inside the slab they have 3.6 to 3.7 µB on Fe", "Fe₂O₃'s cells are counted as magnetic ones, and its slab's moments needn't cancel", "with spins started as in the bulk, the joined cell has 1.7 µB, and its parts 0.0"], "moments_of_the_structures_atoms_bohr_magnetons": [-0.02, 3.4, -0.12, -3.48, -0.01, 0.13, -3.66, 0.0, 3.6, 0.04, 0.03, 3.68, 0.02, -3.68, -0.0, 0.0, -3.65, 0.0, 3.69, -0.0, 0.0, 3.69, 0.0, -3.69, 0.0, -0.0, -3.69, 0.0, 3.69, 0.0, 0.0, 3.69, -0.0, -3.69, 0.0, -0.0, -3.69, -0.0, 3.69, -0.01, -0.01, 3.68, 0.01, -3.67, 0.0, -0.01, -3.69, 0.06, 3.64, 0.04, -0.01, 3.49, 0.03, -3.2, 0.05, -0.02, 3.4, -0.12, -3.48, -0.01, 0.13, -3.66, 0.0, 3.6, 0.04, 0.03, 3.68, 0.02, -3.68, -0.0, 0.0, -3.65, 0.0, 3.69, -0.0, 0.0, 3.69, 0.0, -3.69, -0.0, -0.0, -3.69, -0.0, 3.69, 0.0, -0.0, 3.69, -0.0, -3.69, -0.0, -0.0, -3.69, -0.0, 3.69, -0.01, -0.01, 3.66, 0.01, -3.68, 0.0, 0.01, -3.61, 0.04, 3.65, 0.07, 0.06, 3.57, 0.16, -3.02, 0.01, 0.0, 0.0, 0.0, 0.0, 0.01, 0.0, 0.01, 0.01, 0.0, -0.01, 0.01, 0.03, 0.0, 0.0, 0.01, 0.0, 0.01, 0.0, 0.01, 0.01, 0.0, 0.0, -0.0, 0.01], "structure": {"cell_A": [[4.993, 0.0, 0.0], [0.0, 9.576, 0.0], [0.0, 0.0, 50.4]], "symbols": "O Fe O Fe O O Fe O Fe O O Fe O Fe O O Fe O Fe O O Fe O Fe O O Fe O Fe O O Fe O Fe O O Fe O Fe O O Fe O Fe O O Fe O Fe O O Fe O Fe O O Fe O Fe O O Fe O Fe O O Fe O Fe O O Fe O Fe O O Fe O Fe O O Fe O Fe O O Fe O Fe O O Fe O Fe O O Fe O Fe O O Fe O Fe O O Fe O Fe O Pb Pb La Pb Pb Pb La Pb Pb Pb La Pb Pb Pb La Pb Pb Pb La Pb Pb Pb La Pb", "substrate_atoms": 110, "positions_from_the_learned_potential_A": [[1.43, 3.45, 6.76], [4.92, 2.82, 7.51], [3.7, 1.43, 7.62], [4.68, 9.39, 7.95], [4.02, 4.34, 8.24], [0.79, 2.04, 9.06], [2.46, 1.18, 9.16], [1.39, 4.58, 9.72], [0.0, 3.21, 10.3], [3.24, 2.47, 10.49], [1.72, 0.17, 10.95], [2.49, 4.23, 11.31], [1.02, 2.84, 11.83], [2.5, 1.47, 12.19], [4.23, 0.7, 12.55], [3.26, 3.25, 13.02], [4.99, 2.48, 13.38], [1.53, 1.1, 13.81], [2.5, 4.51, 14.25], [0.77, 3.75, 14.61], [4.23, 1.5, 15.08], [2.5, 0.74, 15.44], [3.46, 4.15, 15.88], [0.0, 2.77, 16.31], [1.73, 2.01, 16.67], [0.77, 4.55, 17.14], [2.5, 3.79, 17.5], [4.03, 2.41, 17.94], [2.5, 1.03, 18.37], [0.77, 0.26, 18.73], [1.73, 2.81, 19.2], [4.99, 2.04, 19.56], [3.46, 0.66, 20.0], [2.5, 4.07, 20.44], [4.23, 3.31, 20.79], [0.77, 1.06, 21.27], [2.5, 0.3, 21.63], [1.53, 3.71, 22.06], [0.0, 2.33, 22.5], [3.26, 1.56, 22.86], [4.23, 4.11, 23.33], [2.49, 3.36, 23.67], [0.99, 2.0, 24.13], [2.53, 0.63, 24.49], [1.72, 4.64, 24.93], [3.27, 2.4, 25.38], [0.03, 1.67, 25.76], [1.53, 0.31, 26.11], [2.47, 3.64, 26.6], [0.77, 2.95, 27.05], [4.23, 0.63, 27.27], [4.95, 4.65, 27.63], [3.44, 3.31, 28.3], [4.3, 1.7, 28.8], [2.78, 0.53, 29.32], [3.92, 8.24, 6.76], [2.43, 7.61, 7.51], [1.21, 6.22, 7.62], [2.18, 4.6, 7.95], [1.52, 9.13, 8.24], [3.29, 6.83, 9.06], [4.96, 5.97, 9.16], [3.89, 9.36, 9.72], [2.5, 8.0, 10.3], [0.74, 7.26, 10.49], [4.21, 4.96, 10.95], [4.99, 9.02, 11.31], [3.51, 7.63, 11.83], [0.0, 6.26, 12.19], [1.73, 5.49, 12.55], [0.77, 8.04, 13.02], [2.5, 7.27, 13.38], [4.03, 5.89, 13.81], [0.0, 9.3, 14.25], [3.26, 8.54, 14.61], [1.73, 6.29, 15.08], [4.99, 5.53, 15.44], [0.96, 8.94, 15.88], [2.5, 7.56, 16.31], [4.23, 6.79, 16.67], [3.26, 9.34, 17.14], [4.99, 8.57, 17.5], [1.53, 7.19, 17.94], [0.0, 5.81, 18.37], [3.26, 5.05, 18.73], [4.23, 7.59, 19.2], [2.5, 6.83, 19.56], [0.96, 5.45, 20.0], [0.0, 8.86, 20.44], [1.73, 8.1, 20.79], [3.26, 5.85, 21.27], [4.99, 5.09, 21.63], [4.03, 8.5, 22.06], [2.5, 7.12, 22.5], [0.77, 6.35, 22.86], [1.73, 8.9, 23.33], [0.0, 8.16, 23.65], [3.49, 6.77, 24.12], [0.0, 5.41, 24.49], [4.24, 9.39, 24.91], [0.78, 7.15, 25.37], [2.49, 6.38, 25.69], [3.96, 5.04, 26.11], [0.03, 8.44, 26.58], [3.3, 7.65, 27.04], [1.72, 5.39, 27.44], [2.46, 9.37, 27.62], [1.06, 8.19, 28.17], [2.41, 6.72, 28.59], [4.25, 5.73, 29.0], [3.59, 6.62, 43.58], [1.08, 9.01, 43.64], [3.58, 9.01, 40.82], [1.09, 6.62, 41.33], [3.59, 6.63, 38.48], [1.09, 9.02, 38.48], [3.59, 9.02, 35.99], [1.09, 6.63, 35.99], [3.46, 6.57, 33.54], [1.1, 9.07, 33.54], [3.59, 9.02, 31.12], [1.1, 6.66, 31.15], [3.59, 1.84, 43.58], [1.08, 4.22, 43.64], [3.58, 4.23, 40.82], [1.09, 1.83, 41.33], [3.59, 1.84, 38.48], [1.09, 4.23, 38.48], [3.59, 4.23, 35.99], [1.09, 1.84, 35.99], [3.67, 1.92, 33.48], [1.05, 4.25, 33.42], [3.51, 4.35, 30.59], [1.05, 1.88, 31.03]], "relaxed_positions_A": [[1.43, 3.45, 6.76], [4.92, 2.82, 7.51], [3.7, 1.43, 7.62], [4.68, 9.39, 7.95], [4.02, 4.34, 8.24], [0.79, 2.04, 9.06], [2.46, 1.18, 9.16], [1.39, 4.58, 9.72], [0.0, 3.21, 10.3], [3.24, 2.47, 10.49], [1.72, 0.17, 10.95], [2.49, 4.23, 11.31], [1.02, 2.84, 11.83], [2.5, 1.47, 12.19], [4.23, 0.7, 12.55], [3.26, 3.25, 13.02], [4.99, 2.48, 13.38], [1.53, 1.1, 13.81], [2.5, 4.51, 14.25], [0.77, 3.75, 14.61], [4.23, 1.5, 15.08], [2.5, 0.74, 15.44], [3.46, 4.15, 15.88], [0.0, 2.77, 16.31], [1.73, 2.01, 16.67], [0.77, 4.55, 17.14], [2.5, 3.79, 17.5], [4.03, 2.41, 17.94], [2.5, 1.03, 18.37], [0.77, 0.26, 18.73], [1.73, 2.81, 19.2], [4.99, 2.04, 19.56], [3.46, 0.66, 20.0], [2.5, 4.07, 20.44], [4.23, 3.31, 20.79], [0.77, 1.06, 21.27], [2.5, 0.3, 21.63], [1.53, 3.71, 22.06], [0.0, 2.33, 22.5], [3.26, 1.56, 22.86], [4.23, 4.11, 23.33], [2.48, 3.36, 23.71], [0.97, 1.98, 24.14], [2.54, 0.6, 24.52], [1.68, 4.58, 24.95], [3.27, 2.38, 25.46], [0.02, 1.64, 25.78], [1.58, 0.26, 26.14], [2.44, 3.61, 26.71], [0.71, 2.84, 27.17], [4.32, 0.52, 27.33], [4.9, 4.67, 27.75], [3.41, 3.34, 28.49], [4.48, 1.8, 28.69], [2.86, 0.62, 29.37], [3.92, 8.24, 6.76], [2.43, 7.61, 7.51], [1.21, 6.22, 7.62], [2.18, 4.6, 7.95], [1.52, 9.13, 8.24], [3.29, 6.83, 9.06], [4.96, 5.97, 9.16], [3.89, 9.36, 9.72], [2.5, 8.0, 10.3], [0.74, 7.26, 10.49], [4.21, 4.96, 10.95], [4.99, 9.02, 11.31], [3.51, 7.63, 11.83], [0.0, 6.26, 12.19], [1.73, 5.49, 12.55], [0.77, 8.04, 13.02], [2.5, 7.27, 13.38], [4.03, 5.89, 13.81], [0.0, 9.3, 14.25], [3.26, 8.54, 14.61], [1.73, 6.29, 15.08], [4.99, 5.53, 15.44], [0.96, 8.94, 15.88], [2.5, 7.56, 16.31], [4.23, 6.79, 16.67], [3.26, 9.34, 17.14], [4.99, 8.57, 17.5], [1.53, 7.19, 17.94], [0.0, 5.81, 18.37], [3.26, 5.05, 18.73], [4.23, 7.59, 19.2], [2.5, 6.83, 19.56], [0.96, 5.45, 20.0], [0.0, 8.86, 20.44], [1.73, 8.1, 20.79], [3.26, 5.85, 21.27], [4.99, 5.09, 21.63], [4.03, 8.5, 22.06], [2.5, 7.12, 22.5], [0.77, 6.35, 22.86], [1.73, 8.9, 23.33], [-0.0, 8.13, 23.68], [3.46, 6.74, 24.12], [-0.02, 5.38, 24.54], [4.25, 9.4, 24.88], [0.79, 7.13, 25.4], [2.49, 6.35, 25.78], [3.96, 5.01, 26.17], [0.09, 8.4, 26.63], [3.34, 7.66, 26.96], [1.64, 5.34, 27.51], [2.53, 9.36, 27.67], [1.14, 8.11, 28.28], [2.43, 6.76, 28.55], [4.01, 5.88, 29.1], [3.55, 6.66, 43.52], [1.04, 9.05, 43.58], [3.54, 9.05, 40.76], [1.05, 6.65, 41.28], [3.55, 6.66, 38.42], [1.05, 9.05, 38.42], [3.55, 9.05, 35.94], [1.05, 6.66, 35.94], [3.52, 6.59, 33.47], [1.09, 9.1, 33.46], [3.62, 9.06, 31.01], [1.07, 6.65, 31.24], [3.55, 1.87, 43.52], [1.04, 4.26, 43.58], [3.54, 4.26, 40.76], [1.05, 1.87, 41.28], [3.55, 1.87, 38.42], [1.05, 4.27, 38.42], [3.55, 4.27, 35.94], [1.05, 1.87, 35.94], [3.58, 1.94, 33.4], [1.02, 4.27, 33.4], [3.43, 4.34, 30.61], [1.0, 1.94, 31.11]], "largest_force_eV_per_A": 0.061}, "notes_on_the_results": {"warnings": ["The joined cell has rearranged, moving an atom of O in Fe₂O₃ by 1.3 Å, and another search could end elsewhere."]}, "run_times": ["structure search with the learned potential PET-MAD and D3 (134 atoms): 331 s on 16 vCPUs (AMD EPYC).", "r²SCAN+rVV10 potentials and edges of a bulk crystal in our DFT code (10 atoms): 8 s on 16 vCPUs (AMD EPYC).", "HSE06 band edges of a bulk crystal in our DFT code (10 atoms): 16 s on 16 vCPUs (AMD EPYC).", "r²SCAN+rVV10 relaxation of a slab in our DFT code, 5 runs (24 to 134 atoms): 21 to 3,285 s each on 16 vCPUs (AMD EPYC, Intel Xeon).", "r²SCAN+rVV10 single point of a slab in our DFT code, 3 runs (110 to 134 atoms): 157 to 601 s each on 60 vCPUs (Intel Xeon).", "r²SCAN+rVV10 single point of a slab in our DFT code, 2 runs (24 atoms): 21 to 30 s each on 16 vCPUs (AMD EPYC)."]}